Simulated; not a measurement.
{"material": "I4/mmm HfH₂(112) on Pnna GeAsSe(001)", "family": "metals on semiconductors and insulators", "design": {"substrate": "GeAsSe", "film": "HfH2", "fit": 1}, "method": "One abrupt interface between two stoichiometric slabs in vacuum, at 0 K, with the film strained to the substrate. Indices are on the axes of each space group's standard setting. Each crystal was relaxed beforehand in r²SCAN+rVV10 in VASP. The learned potential PET-MAD ranked its faces and endings, and with D3 chose the arrangement, and but for magnetic metals and some other magnets set the film's thinning and inner displacements and each slab's far face, which DFT holds as they are. r²SCAN+rVV10 in our DFT code (PAW, 480 eV, dipole correction) relaxed up to 6 Å on each side of the interface, and the same atoms of each slab alone, for up to three pairs of endings. The values are those of the pair with the highest work of separation less the cost of its two cuts, which is the potential's less what the bare slabs gain in DFT. Band edges are those of the unstrained bulk crystals in HSE06, plus any spin–orbit shift from r²SCAN in VASP, lined up by the atoms' potentials in each slab's middle, and followed to the interface along any field there.", "check_against_measurements": {"summary": "The barriers were compared with published measurements on 249 pairs, whatever face was measured and with a pair's two barriers related by its measured gap, and were 0.45 eV off for electrons and 0.53 for holes (root mean square), with the largest misses on wide gaps. Their differences between two substrates under one metal beat predicting none, though for electrons only narrowly without the gaps of over 5 eV, but those between two metals on one substrate didn't: they were 0.44 eV off against 0.38, though 70% of those measured at 0.2 eV or more had the right sign. The works were compared with those of 62 pairs, mostly from liquid drops on ceramics or glass and then raised by 28% (the median by which the solid metals' calculated surface energies exceed their liquids' measured surface tensions), and were 0.76 J/m² too high on average, most of all on nitrides, SiC and diamond, and their differences were worse than predicting none (1.04 against 0.54 J/m²). The dipole is unchecked. Where two metals' barriers were calculated to differ by 0.65 eV or more, the measured difference was typically a third of that, so a ranking of metals is the calculation's, and may not hold in real contacts. The 25 electron barriers that were calculated at 0.6 eV or less, with 1.5 eV or more for holes, were 0.5 eV too low on average. About a fifth of the library was added after this comparison: most of its magnets, ordered alloys and semimetals, every crystal of over 24 atoms, and those with Pr, Nd or a noble gas. Eleven electron barriers with those metals, seven of them Cr's, were then 0.77 eV off, or 0.43 without Cr on BN, which was 2.2 eV too low. Three more were stopped unfinished.", "properties": {"electron barrier": {"bar": "missed, with an error in a change of substrate of 0.63 eV, against a bar of 0.40 and 1.31 for predicting no change", "least_change_taken_as_resolved": "0.65 eV"}, "hole barrier": {"bar": "missed, with an error in a change of substrate of 0.80 eV, against a bar of 0.40 and 1.71 for predicting no change", "least_change_taken_as_resolved": "0.8 eV"}}, "failed": {"a barrier's change between two metals on one substrate": "an error of 0.44 eV, against a bar of 0.40 and 0.38 for predicting no change", "work of separation": "an error in a change of 1.04 J/m², against a bar of 0.45 and 0.54 for predicting no change"}}, "known_limit": "Against measurements of liquid metals on crystals with a gap, this method's works of separation did worse than predicting no change. They are those of ideal, clean faces, and can be many times the measured ones, above all on diamond, SiC and nitrides.", "warnings": ["Nothing tests how far the two crystals would react in time, or whether this interface could be grown. Other faces, endings or oxygen contents can give very different values."], "caution": "Some of these results are doubtful; see the notes after them.", "substrate": {"formula": "GeAsSe", "space_group": "Pnna", "lattice_lengths_A": [5.091, 10.189, 11.843], "face": "(001)", "cells_in_the_ending": 1, "outer_planes_before_relaxing": "As₂Se₂, Ge₃ at 1.6 Å, Ge at 1.8 Å", "on_the_relaxed_bare_face": "each element's outermost atom lies at a depth of 0.0 Å for Se, 0.3 Å for As and 1.5 Å for Ge", "hse06_gap_eV": 2.28, "r2scan_rvv10_gap_without_spin_orbit_coupling_eV": 1.83, "spin_orbit_coupling_included": true, "bare_ionisation_energy_eV": 6.04, "bare_electron_affinity_eV": 3.76}, "film": {"formula": "HfH2", "space_group": "I4/mmm", "lattice_lengths_A": [3.45, 3.45, 4.309], "face": "(112)", "cells_in_the_ending": 1, "outer_planes_before_relaxing": "HfH₂, HfH₂ at 1.6 Å", "on_the_relaxed_bare_face": "each element's outermost atom lies at a depth of 0.0 Å for H and 0.3 Å for Hf", "note": "The lattice lengths are the unstrained crystal's, and the bare levels the strained film's.", "bare_work_function_eV": 3.43}, "fit": "3 cells of HfH₂(112) on 1 of GeAsSe(001), with [1-10] along [100], in 51.9 Å² and 111 atoms; the film is strained by +4.3% and +4.3% in the plane and −4.3% along its normal", "values": {"electron_barrier_eV": 1.03, "hole_barrier_eV": 1.25, "work_of_separation_J_per_m2": 1.19, "shortest_distance_across_A": 2.61, "interface_dipole_eV": -1.36}, "standard_errors": {}, "definitions": {"electron_barrier_eV": "The substrate's conduction edge less the Fermi level.", "hole_barrier_eV": "The Fermi level less the substrate's valence edge.", "work_of_separation_J_per_m2": "The energy to part the interface into two relaxed slabs, with the film still strained.", "shortest_distance_across_A": "The shortest distance between an atom of the substrate and one of the film.", "interface_dipole_eV": "How far joining raises the film's levels against the substrate's, from where a common vacuum level puts them."}, "search": ["the learned potential PET-MAD, with D3's dispersion, relaxed 32 placings, and has a work of separation of 1.36 J/m² for this one", "GeAsSe ends, before relaxing and in one cell of its face, in As₂Se₂, Ge₃ at 1.6 Å, Ge at 1.8 Å", "HfH₂ ends, before relaxing and in one cell of its face, in HfH₂, HfH₂ at 1.6 Å"], "other_endings": [], "bonding": "shortest distance across 2.61 Å (Hf–Se, the film's atom first); contacts within 1.17 times their covalent radii and 0.7 Å of both atoms' shortest: Hf–Se 7.7 per nm² at 2.61–2.77 Å, Hf–As 3.9 per nm² at 2.77–2.96 Å", "structure": {"cell_A": [[5.091, 0.0, 0.0], [0.0, 10.189, 0.0], [0.0, 0.0, 46.08]], "symbols": "Se Se As As Ge Ge Ge Ge As As Se Se Se Se As As Ge Ge Ge Ge As As Se Se Se Se As As Ge Ge Ge Ge As As Se Se Se Se As As Ge Ge Ge Ge As As Se Se Hf H H Hf H H Hf H H Hf H H Hf H H Hf H H Hf H H Hf H H Hf H H Hf H H Hf H H Hf H H Hf H H Hf H H Hf H H Hf H H Hf H H Hf H H Hf H H Hf H H Hf H H", "substrate_atoms": 48, "positions_from_the_learned_potential_A": [[4.74, 1.58, 6.6], [2.9, 8.61, 6.6], [0.4, 5.96, 6.88], [2.15, 4.23, 6.88], [3.82, 10.19, 8.08], [1.52, 7.64, 8.28], [1.03, 2.56, 8.28], [3.82, 5.1, 8.48], [0.41, 9.31, 9.68], [2.15, 0.88, 9.68], [4.72, 3.49, 9.96], [2.92, 6.7, 9.96], [0.36, 6.69, 12.58], [2.18, 3.5, 12.58], [4.69, 0.87, 12.81], [2.95, 9.32, 12.81], [1.27, 5.09, 14.07], [3.6, 2.55, 14.24], [4.04, 7.64, 14.24], [1.27, 0.0, 14.42], [4.69, 4.22, 15.67], [2.95, 5.97, 15.67], [0.36, 8.6, 15.9], [2.18, 1.59, 15.9], [4.73, 1.59, 18.5], [2.91, 8.6, 18.5], [0.4, 5.97, 18.74], [2.15, 4.22, 18.74], [3.82, 0.0, 19.99], [1.5, 7.64, 20.16], [1.05, 2.55, 20.16], [3.82, 5.09, 20.34], [0.4, 9.32, 21.59], [2.15, 0.87, 21.59], [4.73, 3.5, 21.82], [2.91, 6.69, 21.82], [0.29, 6.36, 24.44], [2.08, 3.43, 24.72], [4.69, 0.9, 24.59], [3.04, 9.25, 24.43], [1.23, 5.08, 26.17], [3.55, 2.36, 26.23], [4.42, 7.9, 25.96], [1.17, 9.73, 25.99], [4.42, 4.22, 27.68], [3.06, 6.28, 27.47], [4.73, 9.0, 28.96], [2.0, 1.18, 27.71], [3.28, 0.8, 39.05], [4.44, 2.49, 39.48], [2.13, 2.5, 39.48], [0.74, 2.48, 37.94], [1.86, 0.78, 37.75], [4.71, 0.78, 37.76], [3.28, 0.74, 36.23], [4.55, 2.43, 36.28], [2.02, 2.43, 36.28], [0.74, 2.34, 34.71], [1.96, 0.64, 34.71], [4.6, 0.64, 34.71], [3.26, 0.57, 33.17], [4.5, 2.27, 33.17], [2.04, 2.27, 33.15], [0.71, 2.24, 31.57], [1.86, 0.52, 31.59], [4.64, 0.61, 31.57], [3.18, 0.56, 30.12], [4.45, 2.2, 29.98], [2.09, 2.3, 30.09], [3.28, 4.19, 39.05], [4.44, 5.89, 39.48], [2.13, 5.89, 39.48], [0.74, 5.87, 37.94], [1.86, 4.18, 37.75], [4.71, 4.17, 37.76], [3.28, 4.14, 36.23], [4.55, 5.83, 36.28], [2.02, 5.83, 36.28], [0.74, 5.73, 34.71], [1.96, 4.04, 34.71], [4.6, 4.04, 34.71], [3.27, 3.97, 33.19], [4.51, 5.68, 33.16], [2.05, 5.68, 33.16], [0.73, 5.63, 31.58], [1.93, 3.93, 31.64], [4.64, 3.93, 31.63], [3.33, 3.89, 30.2], [4.45, 5.6, 30.09], [2.07, 5.52, 30.05], [3.28, 7.59, 39.05], [4.44, 9.29, 39.48], [2.13, 9.29, 39.48], [0.74, 9.27, 37.94], [1.86, 7.57, 37.75], [4.71, 7.57, 37.76], [3.28, 7.54, 36.23], [4.55, 9.23, 36.28], [2.02, 9.23, 36.28], [0.74, 9.13, 34.71], [1.96, 7.43, 34.71], [4.6, 7.43, 34.71], [3.27, 7.38, 33.17], [4.56, 9.08, 33.2], [2.02, 9.07, 33.13], [0.65, 9.03, 31.48], [1.88, 7.34, 31.59], [4.64, 7.26, 31.55], [3.2, 7.21, 30.12], [3.62, 9.06, 31.55], [2.08, 8.99, 30.07]], "relaxed_positions_A": [[4.74, 1.58, 6.6], [2.9, 8.61, 6.6], [0.4, 5.96, 6.88], [2.15, 4.23, 6.88], [3.82, 10.19, 8.08], [1.52, 7.64, 8.28], [1.03, 2.56, 8.28], [3.82, 5.1, 8.48], [0.41, 9.31, 9.68], [2.15, 0.88, 9.68], [4.72, 3.49, 9.96], [2.92, 6.7, 9.96], [0.36, 6.69, 12.58], [2.18, 3.5, 12.58], [4.69, 0.87, 12.81], [2.95, 9.32, 12.81], [1.27, 5.09, 14.07], [3.6, 2.55, 14.24], [4.04, 7.64, 14.24], [1.27, 0.0, 14.42], [4.69, 4.22, 15.67], [2.95, 5.97, 15.67], [0.36, 8.6, 15.9], [2.18, 1.59, 15.9], [4.73, 1.59, 18.5], [2.91, 8.6, 18.5], [0.4, 5.97, 18.74], [2.15, 4.22, 18.74], [3.82, 0.0, 19.99], [1.5, 7.64, 20.16], [1.05, 2.55, 20.16], [3.82, 5.09, 20.34], [0.4, 9.32, 21.59], [2.15, 0.87, 21.59], [4.73, 3.5, 21.82], [2.91, 6.69, 21.82], [0.27, 6.37, 24.38], [2.08, 3.41, 24.59], [4.7, 0.9, 24.62], [3.04, 9.28, 24.48], [1.22, 5.04, 26.08], [3.47, 2.36, 26.18], [4.41, 7.85, 25.99], [1.17, 9.72, 26.03], [4.39, 4.19, 27.62], [3.0, 6.22, 27.41], [4.66, 9.05, 28.98], [1.89, 1.23, 27.68], [3.3, 0.83, 39.09], [4.46, 2.52, 39.52], [2.15, 2.52, 39.52], [0.76, 2.5, 37.98], [1.88, 0.81, 37.79], [4.73, 0.81, 37.8], [3.3, 0.77, 36.27], [4.57, 2.46, 36.32], [2.04, 2.46, 36.32], [0.76, 2.37, 34.75], [1.98, 0.67, 34.75], [4.62, 0.67, 34.75], [3.28, 0.62, 33.22], [4.54, 2.3, 33.19], [2.04, 2.3, 33.18], [0.74, 2.26, 31.56], [1.91, 0.55, 31.63], [4.55, 0.57, 31.57], [3.13, 0.67, 30.1], [4.46, 2.24, 29.97], [2.07, 2.38, 30.05], [3.3, 4.22, 39.09], [4.46, 5.92, 39.52], [2.15, 5.92, 39.52], [0.76, 5.9, 37.98], [1.88, 4.2, 37.79], [4.73, 4.2, 37.8], [3.3, 4.17, 36.27], [4.57, 5.86, 36.32], [2.04, 5.86, 36.32], [0.76, 5.76, 34.75], [1.98, 4.06, 34.75], [4.62, 4.07, 34.75], [3.3, 4.0, 33.23], [4.54, 5.69, 33.19], [2.07, 5.7, 33.19], [0.75, 5.61, 31.57], [1.96, 3.93, 31.65], [4.65, 3.94, 31.64], [3.37, 3.92, 30.18], [4.48, 5.62, 30.06], [2.08, 5.56, 30.07], [3.3, 7.62, 39.09], [4.46, 9.31, 39.52], [2.15, 9.32, 39.52], [0.76, 9.3, 37.98], [1.88, 7.6, 37.79], [4.73, 7.6, 37.8], [3.3, 7.56, 36.27], [4.57, 9.25, 36.32], [2.04, 9.25, 36.32], [0.76, 9.16, 34.75], [1.98, 7.46, 34.75], [4.62, 7.46, 34.75], [3.3, 7.4, 33.19], [4.57, 9.12, 33.21], [2.04, 9.1, 33.15], [0.65, 9.06, 31.46], [1.86, 7.33, 31.62], [4.69, 7.21, 31.55], [3.21, 7.24, 30.19], [3.56, 8.68, 31.6], [2.08, 9.02, 30.1]], "largest_force_eV_per_A": 0.048}, "notes_on_the_results": {"warnings": ["The joined cell has rearranged, moving an atom of Se in GeAsSe by 1.5 Å and an atom of H in HfH₂ by 1.8 Å, and another search could end elsewhere.", "The crystals have begun to react or mix, and the values include that. These atoms have lost at least half of their shortest bonds to their own crystal, and are bonded to the other: 1 Se of GeAsSe (from Ge to Hf)."]}, "run_times": ["structure search with the learned potential PET-MAD and D3 (111 atoms): 245 s on 16 vCPUs (AMD EPYC).", "r²SCAN+rVV10 potentials and edges of a bulk crystal in our DFT code (24 atoms): 32 s on 16 vCPUs (Intel Xeon).", "HSE06 band edges of a bulk crystal in our DFT code (24 atoms): 33 s on 60 vCPUs (Intel Xeon).", "r²SCAN+rVV10 relaxation of a slab in our DFT code, 3 runs (48 to 111 atoms): 33 to 383 s each on 16 vCPUs (AMD EPYC, Intel Xeon).", "r²SCAN+rVV10 single point of a slab in our DFT code, 3 runs (48 to 111 atoms): 86 to 375 s each on 16 vCPUs (Intel Xeon)."]}